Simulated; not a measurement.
{"series": "Adsorption of the compounds MMe3 on AlN(0001), with NH₂ on three in four of the top Al atoms and NH₃ on the rest", "what_changes": "the central atom M", "about": "These values are gathered from the members' own records, and the series may have further members that aren't given here. A pair of members is compared in the methods that have both. The methods disagree on it if two put it in opposite orders, each by more than any stated margin, and it's otherwise too close to tell if one is within that margin. Signs are counted likewise. A percentage is null where the mean size is within the margin. Agreement between methods doesn't show that they're right.", "quantities": [{"quantity": "adsorption energy, in eV", "methods_and_checks": ["Plane-wave PAW DFT, with one adsorbate in a periodic slab's cell. A learned potential proposed the poses, r²SCAN+rVV10 relaxed the best, and the other functionals took its lowest structure, which they relaxed again on metals and left as it was elsewhere, so another form may be lower in them. Each value is for the lowest structure found in which the adsorbate stays whole, counted from the clean slab and the free adsorbate, and is negative for binding. A member that reacted in every start, or in effect in its lowest structure, is missing. Reactions weren't searched for and no barrier was calculated, so a member with no remark on a lower product may be only metastable too. Members can also differ in their cell, as each one's coverage shows, and unlike surfaces in their slab's thickness and in how fully they're ended."], "members": [{"member": "AlMe3", "note": "1.0 per nm²; Al bonded to the surface's N at 2.09 Å; counted from the monomer, though its vapour can be largely dimers; its class is unchecked against measurements", "r²SCAN+rVV10": -1.17, "rev-vdW-DF2": -0.94, "RPBE-D3": -1.02, "HSE06-D3": -1.2, "ωB97M-V": -1.17}, {"member": "GaMe3", "note": "1.0 per nm²; Ga bonded to the surface's N at 2.31 Å; its class is unchecked against measurements", "r²SCAN+rVV10": -0.83, "rev-vdW-DF2": -0.62, "RPBE-D3": -0.69, "HSE06-D3": -0.83, "ωB97M-V": -0.84}, {"member": "InMe3", "note": "1.0 per nm²; In partly bonded to the surface's N at 2.54 Å; its class is unchecked against measurements", "r²SCAN+rVV10": -0.9, "rev-vdW-DF2": -0.69, "RPBE-D3": -0.75, "HSE06-D3": -0.92, "ωB97M-V": -0.92}], "agreement": {"margin": 0.05, "all methods": {"on_each_member's_sign": {"agree": 3, "disagree": 0}, "on_each_pair's_order": {"agree": 3, "disagree": 0}}, "rev-vdW-DF2 against r²SCAN+rVV10": {"on_each_member's_sign": {"agree": 3, "disagree": 0}, "on_each_pair's_order": {"agree": 3, "disagree": 0}, "mean_difference": 0.217, "mean_absolute_difference_as_percent_of_the_mean_size": 22.4, "mean_absolute_difference_in_changes_between_members_as_percent_of_their_mean_size": 5.9}, "RPBE-D3 against r²SCAN+rVV10": {"on_each_member's_sign": {"agree": 3, "disagree": 0}, "on_each_pair's_order": {"agree": 3, "disagree": 0}, "mean_difference": 0.147, "mean_absolute_difference_as_percent_of_the_mean_size": 15.2, "mean_absolute_difference_in_changes_between_members_as_percent_of_their_mean_size": 2.9}, "HSE06-D3 against r²SCAN+rVV10": {"on_each_member's_sign": {"agree": 3, "disagree": 0}, "on_each_pair's_order": {"agree": 3, "disagree": 0}, "mean_difference": -0.0167, "mean_absolute_difference_as_percent_of_the_mean_size": 1.7, "mean_absolute_difference_in_changes_between_members_as_percent_of_their_mean_size": 8.8}, "ωB97M-V against r²SCAN+rVV10": {"on_each_member's_sign": {"agree": 3, "disagree": 0}, "on_each_pair's_order": {"agree": 3, "disagree": 0}, "mean_difference": -0.01, "mean_absolute_difference_as_percent_of_the_mean_size": 1.0, "mean_absolute_difference_in_changes_between_members_as_percent_of_their_mean_size": 5.9}}}]}